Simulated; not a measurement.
{"property": "how strain changes a point defect's energies", "host": "diamond", "formula": "C", "defect": "As on a site of C paired with B on a site of C", "symbol": "As_C–B_C", "method": "Plane-wave PAW DFT, in a supercell of 256 sites with one k-point away from Γ, Gaussian smearing of 0.01 eV and no symmetry, at 0 K and without vibrations, dispersion or spin–orbit coupling. Each charge starts from its own lowest site, structure and spin, which a search of many sites, rebonded shapes and random moves had found in r²SCAN and HSE06, without strain and with an older build. HSE06 relaxed the atoms to 0.005 eV/Å without strain, and to 0.01 at each strain of the series. DD-r²SCAN and r²SCAN each moved the atoms again, without strain. Each method has its own lattice and elastic constants, and its cutoff's middle is 390 eV in HSE06, 450 eV in DD-r²SCAN and 450 eV in r²SCAN. DD-r²SCAN is a dielectric-dependent global hybrid on r²SCAN, whose 17.3% of exact exchange is the inverse of r²SCAN's optical permittivity. G₀W₀ gives only the slope of the host's gap, on r²SCAN's orbitals and lattice and among 6×6×6 k-points. Each relaxed cell was searched for lower electronic states. A strained one starts from the unstrained structure and magnetic order, so another form may come lower under strain. Dipoles come from the stress less the perfect supercell's, averaged over the defect's own symmetry.", "known_error": "Against measurements, and as a share of their mean size, HSE06 missed the volumes of 12 dopants in Si, Ge, GaAs and diamond by 20% on average, the pressure shifts of 16 levels in Si, Ge, GaAs and InP by 19%, and the traceless dipoles of 6 defects in Si and diamond by 26%, with every clear sign right. Most of those levels' shifts are largely the band's own. No other host was checked, and so no oxide or nitride.", "definitions": "Strain and stress are positive in tension. The conventional cell's a lies along x and its b in the plane of x and y, and tensors are listed as xx, yy, zz, yz, xz and xy. The elastic dipole is minus the formation energy's slope in the strain, with the atoms' chemical potentials fixed. The relaxation volume is that energy's slope in the pressure, where 1 Å³ is 6.24 meV/GPa. It's the crystal's change of volume at a fixed number of sites. An atom's listed neighbours are only its nearest, and may leave out bonds that are over about a tenth longer. Under biaxial strain the crystal is a film on the named plane with a free face, and under uniaxial stress a bar along the named direction with free sides, both by linear elasticity. Slopes are for the printed orientation under each equivalent plane or direction. The series takes at each sign the one that lowers the energy most, as if the defect could turn.", "notes": [], "host_crystal": {"space_group": "Fd-3m", "a_b_c_Å": {"HSE06": [3.545, 3.545, 3.545], "DD-r²SCAN": [3.546, 3.546, 3.546], "r²SCAN": [3.56, 3.56, 3.56]}, "volume_per_atom_Å3": {"HSE06": 5.57, "DD-r²SCAN": 5.57, "r²SCAN": 5.64}, "bulk_modulus_GPa": {"HSE06": 471, "DD-r²SCAN": 471, "r²SCAN": 451}, "elastic_constants_in_HSE06_GPa": {"C11": 1138, "C12": 137, "C44": 609}, "band_gap_eV": {"HSE06": 5.33, "DD-r²SCAN": 5.62, "r²SCAN": 4.36}, "gap_under_pressure_meV_per_GPa": {"HSE06": 5.3, "DD-r²SCAN": 5.4, "r²SCAN": 5.1, "G₀W₀": 6.2}}, "states": [{"charge": 0, "net_spin_μB": 0, "structure_in_HSE06": {"point_group_within_0.04_Å": "3m", "in_words": "One B has 3 C at 1.55 Å and 1 As at 1.77 Å, and lies 0.27 Å from a site of C, which in the perfect crystal has 4 neighbours at a mean 1.53 Å. One As has 3 C at 1.76 Å and 1 B at 1.77 Å, and lies on a site of C, which in the perfect crystal has 4 neighbours at a mean 1.53 Å.", "nearest_atoms_Å": ["B -0.51 0.51 -0.51", "As 0.51 -0.51 0.51", "C 0.55 1.31 -1.31", "C -1.31 -0.55 -1.31", "C -1.31 1.31 0.55", "C 1.55 -1.55 -0.48", "C -0.48 -1.55 1.55", "C 1.55 0.48 1.55"]}, "Bader_charges_and_volumes_in_HSE06": "B +1.83 e and 2.0 Å³; As +1.05 e and 9.1 Å³", "elastic_dipole_eV": {"HSE06": [36.0, 36.0, 36.0, 0.2, -0.2, 0.2], "DD-r²SCAN": [36.2, 36.2, 36.2, 0.1, -0.1, 0.1], "r²SCAN": [35.3, 35.3, 35.3, 0.1, -0.1, 0.1]}, "relaxation_volume_Å3": {"HSE06": 12.2, "DD-r²SCAN": 12.3, "r²SCAN": 12.5}, "slopes_of_the_formation_energy": {"meV_per_%_of_biaxial_strain": {"(0 0 1), (0 1 0), (1 0 0)": {"HSE06": -633, "DD-r²SCAN": -645, "r²SCAN": -630}}, "meV_per_%_of_strain_under_uniaxial_stress": {"[1 1 0], [1 0 -1], [0 1 1]": {"HSE06": -315, "DD-r²SCAN": -320, "r²SCAN": -312}, "[1 -1 0], [1 0 1], [0 1 -1]": {"HSE06": -312, "DD-r²SCAN": -318, "r²SCAN": -310}}}}], "agreement_of_the_methods": "Each of the defect's volumes and slopes has 3 methods. Of the 4 that aren't close to zero, they agree on every sign, and their range is a median 2% of the largest size.", "series_in_HSE06": {"hydrostatic_pressure": {"volume_change_%": [-1.5, 0.0, 1.5], "pressure_GPa": [7.27, 0.0, -6.85], "band_gap_eV": [5.365, 5.327, 5.29], "charge_0": {"change_in_formation_energy_meV": [546, 0, -534], "mean_distance_from_B_to_its_3_nearest_C_Å": [1.54, 1.547, 1.555], "mean_distance_from_As_to_its_3_nearest_C_Å": [1.758, 1.765, 1.773]}}, "biaxial_strain_on_(0 0 1)_unless_another_is_named": {"strain_%": [-2.0, -1.0, 0.0, 1.0, 2.0], "stress_GPa": [-26.75, -12.89, 0.0, 11.97, 23.08], "volume_change_per_unit_strain": 1.76, "band_gap_eV": [5.068, 5.2, 5.327, 4.951, 4.59], "charge_0": {"change_in_formation_energy_meV": [1294, 640, 0, -626, -1239], "mean_distance_from_B_to_its_3_nearest_C_Å": [1.53, 1.538, 1.547, 1.556, 1.565], "mean_distance_from_As_to_its_3_nearest_C_Å": [1.748, 1.757, 1.765, 1.774, 1.783]}}, "uniaxial_stress_along_[1 1 0]_unless_another_is_named": {"strain_%": [-1.0, 0.0, 1.0], "stress_GPa": [-12.67, 0.0, 11.93], "volume_change_per_unit_strain": 0.87, "band_gap_eV": [5.246, 5.327, 5.129], "charge_0": {"direction": ["[1 -1 0]", null, "[1 1 0]"], "change_in_formation_energy_meV": [315, 0, -312], "mean_distance_from_B_to_its_3_nearest_C_Å": [1.545, 1.547, 1.554], "mean_distance_from_As_to_its_3_nearest_C_Å": [1.762, 1.765, 1.771]}}}, "run_times": ["HSE06 relaxation and search for lower states of the perfect supercell, in the DFT code (256 atoms): 571 s on 8 vCPUs (AMD EPYC).", "HSE06 relaxation and search for lower states, in the DFT code (256 atoms): 24 s on one H200.", "HSE06 relaxations and searches for lower states under strain of the perfect supercell, in the DFT code, 2 runs (256 atoms): 35 to 40 s each on one H200.", "HSE06 relaxations and searches for lower states under strain of the perfect supercell, in the DFT code, 2 runs (256 atoms): 37 to 60 s each on one H100.", "HSE06 relaxations and searches for lower states under strain, in the DFT code (256 atoms): 134 s on one H200.", "DD-r²SCAN relaxation and search for lower states of the perfect supercell, in the DFT code (256 atoms): 37 s on one H200.", "DD-r²SCAN relaxation and search for lower states, in the DFT code (256 atoms): 31 s on one H200.", "r²SCAN relaxation and search for lower states of the perfect supercell, in the DFT code (256 atoms): 114 s on 8 vCPUs (AMD EPYC).", "r²SCAN relaxation and search for lower states, in the DFT code (256 atoms): 89 s on 8 vCPUs (AMD EPYC)."]}